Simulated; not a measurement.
{"formula": "MgAl4O7", "space_group": "C2/c", "property": "infrared spectrum", "method": {"name": "r²SCAN, from the harmonic vibrations at Γ and the Born charges", "program": "dft", "known_error": "In our tests of r²SCAN on 200 measured infrared and Raman lines of 41 crystals, half of the frequencies were within 1.6% and nine in ten within 7%, soft ones worst, but no intensity was compared with a measurement."}, "notes": ["By symmetry, the optical modes are 17Ag + 19Bg, seen in Raman spectra alone; and 16Au + 17Bu, seen in infrared spectra alone.", "The lines are at their harmonic, transverse frequencies. Stability away from Γ wasn't calculated. Intensities are areas, averaged over directions and for a mole of the formula as it's written. A relative one has the largest as 100, and is null where symmetry forbids the line. Brackets give the direction of the field that is absorbed. Only the main shares of the kinetic energy are given. A line with no motion named may still stretch bonds.", "The remaining notes are on the crystal's structure and ground state.", "The gap in r²SCAN is typically 20 to 30% too narrow, by our tests."], "caution": "Some of these results are doubtful; see the notes after them.", "values": {"infrared_active_lines": 33, "strongest_line_cm-1": 747, "its_intensity_km_per_mol": 1148, "total_intensity_km_per_mol": 7924, "highest_polar_longitudinal_frequency_cm-1": 995, "lines": [{"frequency_cm-1": 38, "symmetry": "Bu (⊥ b)", "relative_intensity": 46, "raman_active": false, "kinetic_energy": "O 77%, Al 23%"}, {"frequency_cm-1": 138, "symmetry": "Bg", "relative_intensity": null, "raman_active": true, "kinetic_energy": "O 67%, Al 20%"}, {"frequency_cm-1": 143, "symmetry": "Ag", "relative_intensity": null, "raman_active": true, "kinetic_energy": "Al 61%, O 34%"}, {"frequency_cm-1": 155, "symmetry": "Bg", "relative_intensity": null, "raman_active": true, "kinetic_energy": "Al 54%, O 44%"}, {"frequency_cm-1": 169, "symmetry": "Bu (⊥ b)", "relative_intensity": 0, "raman_active": false, "kinetic_energy": "O 82%, Al 15%"}, {"frequency_cm-1": 172, "symmetry": "Ag", "relative_intensity": null, "raman_active": true, "kinetic_energy": "O 49%, Al 43%"}, {"frequency_cm-1": 187, "symmetry": "Bg", "relative_intensity": null, "raman_active": true, "kinetic_energy": "O 61%, Al 23%, Mg 15%"}, {"frequency_cm-1": 196, "symmetry": "Ag", "relative_intensity": null, "raman_active": true, "kinetic_energy": "O 59%, Al 33%"}, {"frequency_cm-1": 202, "symmetry": "Au (∥ b)", "relative_intensity": 0, "raman_active": false, "kinetic_energy": "O 72%, Al 26%"}, {"frequency_cm-1": 217, "symmetry": "Bg", "relative_intensity": null, "raman_active": true, "kinetic_energy": "Al 47%, O 42%"}, {"frequency_cm-1": 240, "symmetry": "Bu (⊥ b)", "relative_intensity": 0, "raman_active": false, "kinetic_energy": "Al 48%, O 41%"}, {"frequency_cm-1": 247, "symmetry": "Ag", "relative_intensity": null, "raman_active": true, "kinetic_energy": "Al 54%, O 43%"}, {"frequency_cm-1": 252, "symmetry": "Au (∥ b)", "relative_intensity": 0, "raman_active": false, "kinetic_energy": "O 83%, Al 17%"}, {"frequency_cm-1": 275, "symmetry": "Bu (⊥ b)", "relative_intensity": 9, "raman_active": false, "kinetic_energy": "O 42%, Al 38%, Mg 20%"}, {"frequency_cm-1": 275, "symmetry": "Ag", "relative_intensity": null, "raman_active": true, "kinetic_energy": "O 69%, Mg 16%"}, {"frequency_cm-1": 279, "symmetry": "Bu (⊥ b)", "relative_intensity": 21, "raman_active": false, "kinetic_energy": "O 76%, Al 22%"}, {"frequency_cm-1": 282, "symmetry": "Bg", "relative_intensity": null, "raman_active": true, "kinetic_energy": "Mg 59%, O 24%, Al 17%"}, {"frequency_cm-1": 287, "symmetry": "Bg", "relative_intensity": null, "raman_active": true, "kinetic_energy": "O 56%, Mg 26%, Al 18%"}, {"frequency_cm-1": 290, "symmetry": "Au (∥ b)", "relative_intensity": 14, "raman_active": false, "kinetic_energy": "O 44%, Mg 41%, Al 16%"}, {"frequency_cm-1": 309, "symmetry": "Ag", "relative_intensity": null, "raman_active": true, "kinetic_energy": "O 70%, Al 20%"}, {"frequency_cm-1": 314, "symmetry": "Au (∥ b)", "relative_intensity": 8, "raman_active": false, "kinetic_energy": "O 71%, Al 25%"}, {"frequency_cm-1": 319, "symmetry": "Bu (⊥ b)", "relative_intensity": 16, "raman_active": false, "kinetic_energy": "Mg 49%, O 32%, Al 19%"}, {"frequency_cm-1": 325, "symmetry": "Bg", "relative_intensity": null, "raman_active": true, "kinetic_energy": "Al 39%, O 34%, Mg 27%"}, {"frequency_cm-1": 343, "symmetry": "Au (∥ b)", "relative_intensity": 1, "raman_active": false, "kinetic_energy": "Al 61%, O 26%"}, {"frequency_cm-1": 345, "symmetry": "Bu (⊥ b)", "relative_intensity": 3, "raman_active": false, "kinetic_energy": "O 53%, Mg 29%, Al 19%"}, {"frequency_cm-1": 361, "symmetry": "Bu (⊥ b)", "relative_intensity": 11, "raman_active": false, "kinetic_energy": "Mg 40%, O 38%, Al 22%"}, {"frequency_cm-1": 364, "symmetry": "Bg", "relative_intensity": null, "raman_active": true, "kinetic_energy": "O 74%, Al 24%"}, {"frequency_cm-1": 366, "symmetry": "Ag", "relative_intensity": null, "raman_active": true, "kinetic_energy": "O 58%, Al 29%"}, {"frequency_cm-1": 376, "symmetry": "Au (∥ b)", "relative_intensity": 0, "raman_active": false, "kinetic_energy": "O 51%, Al 38%"}, {"frequency_cm-1": 401, "symmetry": "Ag", "relative_intensity": null, "raman_active": true, "kinetic_energy": "O 63%, Al 22%, Mg 15%"}, {"frequency_cm-1": 411, "symmetry": "Au (∥ b)", "relative_intensity": 1, "raman_active": false, "kinetic_energy": "O 53%, Al 29%, Mg 18%"}, {"frequency_cm-1": 441, "symmetry": "Bg", "relative_intensity": null, "raman_active": true, "kinetic_energy": "O 52%, Al 44%"}, {"frequency_cm-1": 455, "symmetry": "Bu (⊥ b)", "relative_intensity": 15, "raman_active": false, "kinetic_energy": "O 48%, Al 35%, Mg 16%"}, {"frequency_cm-1": 457, "symmetry": "Ag", "relative_intensity": null, "raman_active": true, "kinetic_energy": "O 51%, Al 31%, Mg 18%"}, {"frequency_cm-1": 458, "symmetry": "Au (∥ b)", "relative_intensity": 2, "raman_active": false, "kinetic_energy": "Al 56%, O 42%"}, {"frequency_cm-1": 466, "symmetry": "Bu (⊥ b)", "relative_intensity": 1, "raman_active": false, "kinetic_energy": "Al 67%, O 28%"}, {"frequency_cm-1": 471, "symmetry": "Bg", "relative_intensity": null, "raman_active": true, "kinetic_energy": "O 47%, Al 32%, Mg 21%"}, {"frequency_cm-1": 482, "symmetry": "Bg", "relative_intensity": null, "raman_active": true, "kinetic_energy": "O 62%, Mg 20%, Al 19%"}, {"frequency_cm-1": 485, "symmetry": "Ag", "relative_intensity": null, "raman_active": true, "kinetic_energy": "O 64%, Al 36%"}, {"frequency_cm-1": 552, "symmetry": "Au (∥ b)", "relative_intensity": 27, "raman_active": false, "kinetic_energy": "O 73%, Al 27%"}, {"frequency_cm-1": 571, "symmetry": "Bg", "relative_intensity": null, "raman_active": true, "kinetic_energy": "Al 58%, O 42%"}, {"frequency_cm-1": 578, "symmetry": "Ag", "relative_intensity": null, "raman_active": true, "kinetic_energy": "O 65%, Al 34%", "motion": "stretches Al–O"}, {"frequency_cm-1": 586, "symmetry": "Bu (⊥ b)", "relative_intensity": 73, "raman_active": false, "kinetic_energy": "O 71%, Al 25%"}, {"frequency_cm-1": 602, "symmetry": "Au (∥ b)", "relative_intensity": 3, "raman_active": false, "kinetic_energy": "Al 80%, O 19%"}, {"frequency_cm-1": 649, "symmetry": "Ag", "relative_intensity": null, "raman_active": true, "kinetic_energy": "Al 59%, O 41%", "motion": "stretches Al–O"}, {"frequency_cm-1": 661, "symmetry": "Bg", "relative_intensity": null, "raman_active": true, "kinetic_energy": "O 61%, Al 39%", "motion": "stretches Al–O"}, {"frequency_cm-1": 664, "symmetry": "Bu (⊥ b)", "relative_intensity": 58, "raman_active": false, "kinetic_energy": "O 54%, Al 46%", "motion": "stretches Al–O"}, {"frequency_cm-1": 677, "symmetry": "Ag", "relative_intensity": null, "raman_active": true, "kinetic_energy": "O 63%, Al 37%", "motion": "stretches Al–O"}, {"frequency_cm-1": 682, "symmetry": "Au (∥ b)", "relative_intensity": 38, "raman_active": false, "kinetic_energy": "Al 51%, O 49%", "motion": "stretches Al–O"}, {"frequency_cm-1": 688, "symmetry": "Bu (⊥ b)", "relative_intensity": 48, "raman_active": false, "kinetic_energy": "O 74%, Al 25%", "motion": "stretches Al–O"}, {"frequency_cm-1": 705, "symmetry": "Bg", "relative_intensity": null, "raman_active": true, "kinetic_energy": "O 54%, Al 46%", "motion": "stretches Al–O"}, {"frequency_cm-1": 707, "symmetry": "Ag", "relative_intensity": null, "raman_active": true, "kinetic_energy": "O 57%, Al 43%", "motion": "stretches Al–O"}, {"frequency_cm-1": 723, "symmetry": "Au (∥ b)", "relative_intensity": 18, "raman_active": false, "kinetic_energy": "O 73%, Al 27%", "motion": "stretches Al–O"}, {"frequency_cm-1": 731, "symmetry": "Bg", "relative_intensity": null, "raman_active": true, "kinetic_energy": "O 72%, Al 28%", "motion": "stretches Al–O"}, {"frequency_cm-1": 741, "symmetry": "Bg", "relative_intensity": null, "raman_active": true, "kinetic_energy": "O 82%, Al 17%", "motion": "stretches Al–O"}, {"frequency_cm-1": 744, "symmetry": "Au (∥ b)", "relative_intensity": 0, "raman_active": false, "kinetic_energy": "O 80%, Al 20%", "motion": "stretches Al–O"}, {"frequency_cm-1": 747, "symmetry": "Bu (⊥ b)", "relative_intensity": 100, "raman_active": false, "kinetic_energy": "O 69%, Al 31%", "motion": "stretches Al–O"}, {"frequency_cm-1": 764, "symmetry": "Bg", "relative_intensity": null, "raman_active": true, "kinetic_energy": "O 80%, Al 20%", "motion": "stretches Al–O"}, {"frequency_cm-1": 767, "symmetry": "Au (∥ b)", "relative_intensity": 5, "raman_active": false, "kinetic_energy": "O 77%, Al 23%", "motion": "stretches Al–O"}, {"frequency_cm-1": 775, "symmetry": "Ag", "relative_intensity": null, "raman_active": true, "kinetic_energy": "O 69%, Al 31%", "motion": "stretches Al–O"}, {"frequency_cm-1": 775, "symmetry": "Bu (⊥ b)", "relative_intensity": 57, "raman_active": false, "kinetic_energy": "O 68%, Al 32%", "motion": "stretches Al–O"}, {"frequency_cm-1": 810, "symmetry": "Au (∥ b)", "relative_intensity": 12, "raman_active": false, "kinetic_energy": "O 67%, Al 33%", "motion": "stretches Al–O"}, {"frequency_cm-1": 812, "symmetry": "Ag", "relative_intensity": null, "raman_active": true, "kinetic_energy": "O 72%, Al 27%", "motion": "stretches Al–O"}, {"frequency_cm-1": 816, "symmetry": "Bg", "relative_intensity": null, "raman_active": true, "kinetic_energy": "O 72%, Al 28%", "motion": "stretches Al–O"}, {"frequency_cm-1": 825, "symmetry": "Bu (⊥ b)", "relative_intensity": 12, "raman_active": false, "kinetic_energy": "O 82%, Al 17%", "motion": "stretches Al–O"}, {"frequency_cm-1": 874, "symmetry": "Au (∥ b)", "relative_intensity": 87, "raman_active": false, "kinetic_energy": "O 74%, Al 26%", "motion": "stretches Al–O"}, {"frequency_cm-1": 876, "symmetry": "Bg", "relative_intensity": null, "raman_active": true, "kinetic_energy": "O 74%, Al 26%", "motion": "stretches Al–O"}, {"frequency_cm-1": 917, "symmetry": "Bu (⊥ b)", "relative_intensity": 3, "raman_active": false, "kinetic_energy": "O 72%, Al 28%", "motion": "stretches Al–O"}, {"frequency_cm-1": 924, "symmetry": "Ag", "relative_intensity": null, "raman_active": true, "kinetic_energy": "O 74%, Al 25%", "motion": "stretches Al–O"}]}, "structure": {"cell": {"a": 12.331, "b": 8.648, "c": 5.273, "beta": 105.94}, "sites": [["Mg", "4e", 0, 0.2132, 0.25], ["Al", "8f", 0.1203, 0.4377, 0.7106], ["Al", "8f", 0.1509, 0.0832, 0.8284], ["O", "4e", 0, 0.4599, 0.25], ["O", "8f", 0.1067, 0.2442, 0.6259], ["O", "8f", 0.1078, 0.0786, 0.12], ["O", "8f", 0.1988, 0.4428, 0.0522]], "relaxed_in": "r²SCAN", "starting_structure": "a guess, made by putting other elements into another crystal's structure, and relaxing or resizing it with learned potentials"}, "ground_state": {"method": "r²SCAN", "program": "dft", "energy_above_hull_meV_per_atom": 54, "magnetic_order": "none"}, "notes_on_the_results": {"notes": ["The second strongest line, at 874 cm⁻¹, is 87% as strong as the strongest, so a small error could make them change places.", "The Born charges, as means over directions and each element's atoms, are 2.06 for Mg, 2.65 for Al and −1.81 for O.", "The polar mode at 38 cm⁻¹ is so soft that a small error in the forces would move it far."]}, "run_times": {"this_property": ["r²SCAN DFPT Γ-point phonons, permittivity and Born charges with their ground state (24 atoms, 36 k-points, 36-point k-mesh for the density and further k-points of its own for the field's response): 35 s on 16 vCPUs (AMD EPYC)."]}}